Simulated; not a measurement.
{"series": "Guests at the Σ27 (115)[1-10] symmetric tilt boundary of Cu (fcc)", "what_changes": "the guest", "about": "These values are gathered from the members' own records, and the series may have further members that aren't given here. A pair of members is compared in the methods that have both. The methods disagree on it if two put it in opposite orders, each by more than any stated margin, and it's otherwise too close to tell if one is within that margin. Signs are counted likewise. A percentage is null where the mean size is within the margin. Agreement between methods doesn't show that they're right.", "quantities": [{"quantity": "segregation energy, in eV: the guest's lowest form at the boundary less its lowest in the bulk, so negative where it's bound", "methods_and_checks": [{"for": ["H", "B", "C", "N", "O", "F", "Mg", "Al", "Si", "P", "S", "Cl", "Ti", "Ni", "Zn", "Zr", "Mo", "Ru", "Pd", "Ag", "In", "Ta", "W"], "about": "r²SCAN relaxations, from a learned potential's search, with the other methods as single points on those structures, scaled to their own lattices. They're at 0 K, with one guest in a small periodic cell. In our tests on 14 cases in metals, twice the area moved the lowest segregation energy by 0.04 eV on average (6% of the mean size, and at most 0.20 eV), and the change in the work of separation by 0.05 eV on average (5% of the mean size, and at most 0.39 eV). Harder searches on other potentials found a form over 0.05 eV lower, in the bulk or at the boundary, in none of 40 random cases, and on the faces in 1 of 40. This sort missed its lab check, of segregation energies in metals. Differences between guests' enthalpies in one metal were off by 0.43 eV, or 139% of their measured size. The median of three of our higher-energy boundaries stood for a polycrystal. Ours is the lowest site's energy at 0 K, while a measurement is made hot, and averages over many sites."}, {"for": ["Mn", "Co"], "about": "r²SCAN relaxations, from a learned potential's search, with the other methods as single points on those structures, scaled to their own lattices. They're at 0 K, with one guest in a small periodic cell. In our tests on 14 cases in metals, twice the area moved the lowest segregation energy by 0.04 eV on average (6% of the mean size, and at most 0.20 eV), and the change in the work of separation by 0.05 eV on average (5% of the mean size, and at most 0.39 eV). Harder searches on other potentials found a form over 0.05 eV lower, in the bulk or at the boundary, in none of 40 random cases, and on the faces in 1 of 40. This sort missed its lab check, of segregation energies in metals. Differences between guests' enthalpies in one metal were off by 0.43 eV, or 139% of their measured size. The median of three of our higher-energy boundaries stood for a polycrystal. Ours is the lowest site's energy at 0 K, while a measurement is made hot, and averages over many sites."}], "members": [{"member": "H", "r²SCAN": -0.14, "PBEsol": -0.13, "RPBE": -0.1}, {"member": "B", "r²SCAN": -1.01, "PBEsol": -1.04, "RPBE": -0.83}, {"member": "C", "r²SCAN": -0.55, "PBEsol": -0.59, "RPBE": -0.39}, {"member": "N", "r²SCAN": -0.63, "PBEsol": -0.62, "RPBE": -0.49}, {"member": "O", "r²SCAN": -0.8, "PBEsol": -0.81, "RPBE": -0.67}, {"member": "F", "r²SCAN": -0.38, "PBEsol": -0.36, "RPBE": -0.31}, {"member": "Mg", "r²SCAN": -0.51, "PBEsol": -0.52, "RPBE": -0.43}, {"member": "Al", "r²SCAN": -0.12, "PBEsol": -0.14, "RPBE": -0.06}, {"member": "Si", "r²SCAN": -0.13, "PBEsol": -0.13, "RPBE": -0.11}, {"member": "P", "r²SCAN": -0.28, "PBEsol": -0.28, "RPBE": -0.23}, {"member": "S", "r²SCAN": -0.35, "PBEsol": -0.33, "RPBE": -0.27}, {"member": "Cl", "r²SCAN": -0.53, "PBEsol": -0.45, "RPBE": -0.44}, {"member": "Ti", "r²SCAN": -0.41, "PBEsol": -0.4, "RPBE": -0.31}, {"member": "Mn", "r²SCAN": -0.3, "PBEsol": -0.19, "RPBE": -0.19}, {"member": "Co", "note": "In PBEsol, at the boundary, there's no value. Another form or spin state lies over 0.05 eV below r²SCAN's lowest there, in that method.", "r²SCAN": -0.02, "RPBE": 0.06}, {"member": "Ni", "r²SCAN": -0.03, "PBEsol": -0.02, "RPBE": -0.03}, {"member": "Zn", "r²SCAN": -0.1, "PBEsol": -0.11, "RPBE": -0.09}, {"member": "Zr", "r²SCAN": -0.92, "PBEsol": -0.91, "RPBE": -0.73}, {"member": "Mo", "r²SCAN": -0.46, "PBEsol": -0.45, "RPBE": -0.3}, {"member": "Ru", "r²SCAN": -0.19, "PBEsol": -0.19, "RPBE": -0.09}, {"member": "Pd", "r²SCAN": -0.31, "PBEsol": -0.3, "RPBE": -0.23}, {"member": "Ag", "r²SCAN": -0.49, "PBEsol": -0.48, "RPBE": -0.41}, {"member": "In", "r²SCAN": -0.66, "PBEsol": -0.66, "RPBE": -0.54}, {"member": "Ta", "r²SCAN": -0.57, "PBEsol": -0.58, "RPBE": -0.42}, {"member": "W", "r²SCAN": -0.42, "PBEsol": -0.42, "RPBE": -0.26}], "agreement": {"margin": 0.05, "RPBE against r²SCAN": {"on_each_member's_sign": {"agree": 23, "disagree": 0, "too_close_to_tell": 2}, "on_each_pair's_order": {"agree": 256, "disagree": 0, "too_close_to_tell": 44}, "mean_difference": 0.0976, "mean_absolute_difference_as_percent_of_the_mean_size": 23.7, "mean_absolute_difference_in_changes_between_members_as_percent_of_their_mean_size": 20.0}, "PBEsol against r²SCAN": {"on_each_member's_sign": {"agree": 23, "disagree": 0, "too_close_to_tell": 1}, "on_each_pair's_order": {"agree": 239, "disagree": 0, "too_close_to_tell": 37}, "mean_difference": 0.0075, "mean_absolute_difference_as_percent_of_the_mean_size": 4.3, "mean_absolute_difference_in_changes_between_members_as_percent_of_their_mean_size": 9.9}}}, {"quantity": "change in the ideal work of separation, in eV for each guest, when the boundary is parted into two free faces, with the guest in its lowest form on or just under either face", "methods_and_checks": [{"for": ["H", "B", "C", "N", "O", "F", "Mg", "Al", "Si", "P", "S", "Cl", "Ti", "Ni", "Zn", "Zr", "Mo", "Ru", "Pd", "Ag", "In", "Ta", "W"], "about": "r²SCAN relaxations, from a learned potential's search, with the other methods as single points on those structures, scaled to their own lattices. They're at 0 K, with one guest in a small periodic cell. In our tests on 14 cases in metals, twice the area moved the lowest segregation energy by 0.04 eV on average (6% of the mean size, and at most 0.20 eV), and the change in the work of separation by 0.05 eV on average (5% of the mean size, and at most 0.39 eV). Harder searches on other potentials found a form over 0.05 eV lower, in the bulk or at the boundary, in none of 40 random cases, and on the faces in 1 of 40. This sort passed its lab check, of the sign of a guest's effect on cohesion in metals. Most of those measurements are loose, and the size of the change is unchecked."}, {"for": ["Mn", "Co"], "about": "r²SCAN relaxations, from a learned potential's search, with the other methods as single points on those structures, scaled to their own lattices. They're at 0 K, with one guest in a small periodic cell. In our tests on 14 cases in metals, twice the area moved the lowest segregation energy by 0.04 eV on average (6% of the mean size, and at most 0.20 eV), and the change in the work of separation by 0.05 eV on average (5% of the mean size, and at most 0.39 eV). Harder searches on other potentials found a form over 0.05 eV lower, in the bulk or at the boundary, in none of 40 random cases, and on the faces in 1 of 40. This sort passed its lab check, of the sign of a guest's effect on cohesion in metals. Most of those measurements are loose, and the size of the change is unchecked."}], "members": [{"member": "H", "r²SCAN": -0.65, "PBEsol": -0.56, "RPBE": -0.55}, {"member": "B", "r²SCAN": -0.01, "PBEsol": -0.02, "RPBE": 0.04}, {"member": "C", "note": "Relaxed again without the guest, the host of the lowest form on the faces ends in another form, 0.22 eV below the clean parted cell in r²SCAN. The guest's energies there count from that host. If it takes that form only once the guest has gone, they're too high by as much.", "r²SCAN": -0.53, "PBEsol": -0.47, "RPBE": -0.47}, {"member": "N", "r²SCAN": -0.97, "PBEsol": -1.01, "RPBE": -0.89}, {"member": "O", "r²SCAN": -1.51, "PBEsol": -1.59, "RPBE": -1.41}, {"member": "F", "r²SCAN": -2.45, "PBEsol": -2.56, "RPBE": -2.35}, {"member": "Mg", "r²SCAN": -0.32, "PBEsol": -0.36, "RPBE": -0.1}, {"member": "Al", "r²SCAN": -0.06, "PBEsol": -0.05, "RPBE": -0.02}, {"member": "Si", "r²SCAN": -0.28, "PBEsol": -0.22, "RPBE": -0.12}, {"member": "P", "r²SCAN": -1.06, "PBEsol": -0.91, "RPBE": -0.83}, {"member": "S", "note": "Relaxed again without the guest, the host of the form that the cut leaves ends in another form, 0.22 eV below the clean parted cell in r²SCAN. The guest's energies there count from that host. If it takes that form only once the guest has gone, they're too high by as much.", "r²SCAN": -2.45, "PBEsol": -2.22, "RPBE": -2.2}, {"member": "Cl", "r²SCAN": -3.63, "PBEsol": -3.45, "RPBE": -3.37}, {"member": "Ti", "r²SCAN": 0.25, "PBEsol": 0.23, "RPBE": 0.15}, {"member": "Mn", "r²SCAN": 0.03, "PBEsol": 0.17, "RPBE": 0.18}, {"member": "Co", "note": "In PBEsol, at the boundary, there's no value. Another form or spin state lies over 0.05 eV below r²SCAN's lowest there, in that method.", "r²SCAN": 0.02, "RPBE": -0.08}, {"member": "Ni", "r²SCAN": 0.03, "PBEsol": 0.03, "RPBE": 0.02}, {"member": "Zn", "r²SCAN": -0.23, "PBEsol": -0.24, "RPBE": -0.19}, {"member": "Zr", "r²SCAN": 0.3, "PBEsol": 0.33, "RPBE": 0.43}, {"member": "Mo", "r²SCAN": 0.28, "PBEsol": 0.25, "RPBE": 0.12}, {"member": "Ru", "r²SCAN": 0.2, "PBEsol": 0.21, "RPBE": 0.08}, {"member": "Pd", "r²SCAN": 0.09, "PBEsol": 0.11, "RPBE": 0.07}, {"member": "Ag", "r²SCAN": -0.31, "PBEsol": -0.26, "RPBE": -0.27}, {"member": "In", "r²SCAN": -0.72, "PBEsol": -0.7, "RPBE": -0.57}, {"member": "Ta", "r²SCAN": 0.33, "PBEsol": 0.32, "RPBE": 0.18}, {"member": "W", "r²SCAN": 0.19, "PBEsol": 0.19, "RPBE": 0.05}], "agreement": {"margin": 0.05, "RPBE against r²SCAN": {"on_each_member's_sign": {"agree": 19, "disagree": 0, "too_close_to_tell": 6}, "on_each_pair's_order": {"agree": 258, "disagree": 7, "too_close_to_tell": 35}, "mean_difference": 0.0544, "mean_absolute_difference_as_percent_of_the_mean_size": 17.5, "mean_absolute_difference_in_changes_between_members_as_percent_of_their_mean_size": 14.7}, "PBEsol against r²SCAN": {"on_each_member's_sign": {"agree": 20, "disagree": 0, "too_close_to_tell": 4}, "on_each_pair's_order": {"agree": 253, "disagree": 2, "too_close_to_tell": 21}, "mean_difference": 0.0292, "mean_absolute_difference_as_percent_of_the_mean_size": 8.3, "mean_absolute_difference_in_changes_between_members_as_percent_of_their_mean_size": 8.6}}}]}